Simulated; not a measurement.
{"series": "Thermal ALD on CoSi₂(110) with SiH2Cl2", "what_changes": "the metal's precursor", "about": "These values are gathered from the members' own records, and the series may have further members that aren't given here. A pair of members is compared in the methods that have both. The methods disagree on it if two put it in opposite orders, each by more than any stated margin, and it's otherwise too close to tell if one is within that margin. Signs are counted likewise. A percentage is null where the mean size is within the margin. Agreement between methods doesn't show that they're right.", "quantities": [{"quantity": "the lowest temperature at which the film grows, limited or not, in K", "methods_and_checks": ["Our own mean-field simulations of thermal ALD on one face of the film, every 25 °C from 50 to 650 °C, with rate constants from plane-wave DFT: rev-vdW-DF2's structures and vibrations, and each functional's single points. Doses are 10 Pa of the precursor for 2 s and 100 Pa of each co-reactant for 10 s. optB88-vdW is close kin to rev-vdW-DF2, and RPBE has no dispersion, which can give a molecule a false barrier to landing. The model has only the film's own surface and buries free carbon only where a quantity says so, so it can miss the decomposition that ends a real window. It assumes that by-products never return, so that an uphill cycle can run, that a dose of Si or B limits itself, and that just one layer of a compound film can react in a cycle, and mixes freely. It also assumes that H and a co-reactant's own species don't crowd the precursor's, though in DFT's layers they do. Many windows rest on that, so a note gives rev-vdW-DF2's value with shared crowding where it differs. Each cycle has its own list of steps, whose choice can change a carbon-bearing precursor's growth hundreds of times, and decide whether there is any. A full layer can jam, since a step's products need their whole size in it, which can give a false lack of growth. Growth counts as the film's where it's near its composition, the precursor doesn't go on depositing with its residues, and no one foreign solid stays favoured, with over one atom a nm² of its foreign elements on the face, through all the doses (in unlimited growth, the precursor's) of the last cycle, or of most of the last ones where they swing. One usually is after some dose, so a real film may be impure. Growth doesn't count as self-limited where a longer dose of the precursor, or of a co-reactant with Al or Zn, was found to raise the deposit steeply, to several layers. All four functionals put every checked deposition from a halide, a carbonyl or RuO4 too far uphill, by about half of its enthalpy's mean size, so a lack of growth, or etching, may be false even where they agree. This model missed our pass mark against published processes (70% of each outcome right, and temperatures within 50 K, better than guessing their median and 75% in order). So did an earlier version, whose cases guided its changes. It ran at its own doses, on flat faces, and is fitted to no case, but wasn't built blind to any. Growth counted, self-limited or not, at any temperature that the paper tried, unless one foreign solid stayed favoured. The figures are rev-vdW-DF2's. Its new cases are too few for a pass. Of 6 processes that grew the metal, it grew it in 3, but all of those are just old cases with one more dose. In 6 that grew an oxide or a nitride, it grew no metal, but nothing else either. For 7 precursors, its temperatures of decomposition were a mean 219 K from the published ones (42% of the absolute temperature; +162 K with its sign), or 120 K (23%; +40 K) if their carbon can become graphite, against 85 K for guessing their median. Many of the published ones are only upper bounds, and one is disputed. On the old cases, which are no test of the changes, it grew the metal in 19 of the 24 that did (RPBE in 4, and rev-vdW-DF2 in 2 if every adsorbate crowds every other), and wrongly in 3 of the 11 that didn't. It was off by 78 K (16%; +58 K) in 18 lowest reported temperatures of growth, against 47 K for guessing, and by 267 K (50%; +255 K) in 8 of decomposition, or 126 K (24%; +37 K) with graphite, against 86 K. Temperatures outside 50 to 650 °C count as those ends, and without graphite 9 of the 15 precursors didn't decompose below 650 °C. Most of the processes that grew the metal burn the ligands of Ru, Rh or Ir, and none confirms the model's growth from a chloride, or of a silicide or an aluminide. The model also missed our pass mark on published processes for Co, Cu, Ni, Pt, W and four nitrides, with no silicide or aluminide among them. They were listed beforehand, but the model was then changed after runs on closely related cycles, and a few weren't calculated. In rev-vdW-DF2 it grew the metal in 13 of 15 that did (7 if every adsorbate crowds every other, and 4 in RPBE), though two of those were only a Cu precursor's own decomposition. The count stayed at 13 until more of nitrogen's steps were added, which made it 14, but that came after these results had been seen, so the gain is no test. It grew the metal in just 2 of 12 more that had been set aside as poorer tests. It grew a conducting nitride in 2 of 10 that did, and only from 450 °C. Of 28 that gave an oxide, another nitride or nothing, it wrongly grew the conductor in 11 (4 with that crowding), and nothing in 14. With O₂ or O₃ as the only co-reactant, all 12 processes of Co, Cu, Ni and W really gave oxides, but it gave the metal in 7. It was off by a mean 122 K (23% of the absolute temperature; +89 K with its sign) in 11 lowest reported temperatures of growth, most of all on the nitrides, against 79 K for guessing their median. In 11 temperatures of decomposition, many only bounds and none on Cu or Ni, it was off by 264 K (51%; +264 K), or 135 K (26%; +84 K) with graphite, against 66 K. Those figures count as 650 °C the 2 that didn't grow below that, and the 7 that didn't decompose (1 with graphite)."], "members": [{"member": "Co(CH2CHCH2)(CO)3", "note": "None up to 923 K in r²SCAN+rVV10 and RPBE. With shared crowding, none. The cycles already deposit from 723 K in rev-vdW-DF2 (solid C), 773 K in r²SCAN+rVV10 (solid C) and 698 K in optB88-vdW (solid C), and only the favouring of that solid keeps this from counting. How much of it would form wasn't calculated. The precursor's carbon has no sink in the model's main runs, so any that stays shuts the face, and limits the growth by assumption. A lack of deposition by the precursor alone, or a window's upper end, is therefore no sign that it's stable. In the other limit, if its carbon can also become graphite with no barrier, which may be too easy, the precursor alone first goes on depositing at 475 °C in rev-vdW-DF2. Only bare C atoms and chains become graphite, so any other fragments can jam the face, and delay that by over 100 K. At 50 °C in rev-vdW-DF2 the cycles don't settle, but swing, and their mean is given. Such swings need the model's uniform layer, and may not be real. Near or below the simulated amounts of SiCl*, DFT's layers rebuild the face or react, so their saturation is unsure, and a real face may go on reacting.", "rev-vdW-DF2": 923.0, "optB88-vdW": 823.0}, {"member": "Co(CO)3(NO)", "note": "None up to 923 K in rev-vdW-DF2, r²SCAN+rVV10, optB88-vdW and RPBE. The precursor's carbon has no sink in the model's main runs, so any that stays shuts the face, and limits the growth by assumption. A lack of deposition by the precursor alone, or a window's upper end, is therefore no sign that it's stable. In the other limit, if its carbon can also become graphite with no barrier, which may be too easy, the precursor alone still stops up to 650 °C in rev-vdW-DF2. Other residues, or fragments that don't reach bare C, can still shut the face, so that is no sign of stability either. Near or below the simulated amounts of N*, O* and SiCl*, DFT's layers rebuild the face or react, so their saturation is unsure, and a real face may go on reacting."}, {"member": "Co(EtCp)2", "note": "None up to 923 K in rev-vdW-DF2, r²SCAN+rVV10, optB88-vdW and RPBE. The cycles already deposit from 848 K in rev-vdW-DF2 (solid C) and 773 K in optB88-vdW (solid C), and only the favouring of that solid keeps this from counting. How much of it would form wasn't calculated. Any metal from the precursor by itself grows at this compound face's rates, though it would soon cover the face, so such growth may be false. The precursor's carbon has no sink in the model's main runs, so any that stays shuts the face, and limits the growth by assumption. A lack of deposition by the precursor alone, or a window's upper end, is therefore no sign that it's stable. In the other limit, if its carbon can also become graphite with no barrier, which may be too easy, the precursor alone first goes on depositing at 400 °C in rev-vdW-DF2. Only bare C atoms and chains become graphite, so any other fragments can jam the face, and delay that by over 100 K. Near or below the simulated amounts of SiCl*, DFT's layers rebuild the face or react, so their saturation is unsure, and a real face may go on reacting."}, {"member": "Co(Me-amd)2", "note": "None up to 923 K in r²SCAN+rVV10 and RPBE. With shared crowding, 548 K. How much of it would form wasn't calculated. The precursor's carbon has no sink in the model's main runs, so any that stays shuts the face, and limits the growth by assumption. A lack of deposition by the precursor alone, or a window's upper end, is therefore no sign that it's stable. In the other limit, if its carbon can also become graphite with no barrier, which may be too easy, the precursor alone first goes on depositing at 350 °C in rev-vdW-DF2. Only bare C atoms and chains become graphite, so any other fragments can jam the face, and delay that by over 100 K. Each functional takes free Co(Me-amd)2 at its own lowest spin, with 1 unpaired electron in rev-vdW-DF2, but 3 in r²SCAN+rVV10. On the face they all began from rev-vdW-DF2's spin, so one that favours another may bind it too weakly, by up to several tenths of an eV. Near or below the simulated amounts of SiCl*, DFT's layers rebuild the face or react, so their saturation is unsure, and a real face may go on reacting.", "rev-vdW-DF2": 923.0}, {"member": "Co(acac)2", "note": "None up to 923 K in r²SCAN+rVV10, optB88-vdW and RPBE. With shared crowding, none. The cycles already deposit from 873 K in rev-vdW-DF2 (solid SiO2) and 898 K in optB88-vdW (solid SiO2), and only the favouring of that solid keeps this from counting. How much of it would form wasn't calculated. The precursor's carbon has no sink in the model's main runs, so any that stays shuts the face, and limits the growth by assumption. A lack of deposition by the precursor alone, or a window's upper end, is therefore no sign that it's stable. In the other limit, if its carbon can also become graphite with no barrier, which may be too easy, the precursor alone still stops up to 650 °C in rev-vdW-DF2. Other residues, or fragments that don't reach bare C, can still shut the face, so that is no sign of stability either. Each functional takes free Co(acac)2 at its own lowest spin, with 1 unpaired electron in rev-vdW-DF2, but 3 in r²SCAN+rVV10. On the face they all began from rev-vdW-DF2's spin, so one that favours another may bind it too weakly, by up to several tenths of an eV. Near or below the simulated amounts of O* and SiCl*, DFT's layers rebuild the face or react, so their saturation is unsure, and a real face may go on reacting.", "rev-vdW-DF2": 923.0}, {"member": "Co(acac)3", "note": "None up to 923 K in r²SCAN+rVV10, optB88-vdW and RPBE. With shared crowding, none. The cycles already deposit from 873 K in rev-vdW-DF2 (solid SiO2) and 898 K in optB88-vdW (solid SiO2), and only the favouring of that solid keeps this from counting. How much of it would form wasn't calculated. The precursor's carbon has no sink in the model's main runs, so any that stays shuts the face, and limits the growth by assumption. A lack of deposition by the precursor alone, or a window's upper end, is therefore no sign that it's stable. In the other limit, if its carbon can also become graphite with no barrier, which may be too easy, the precursor alone still stops up to 650 °C in rev-vdW-DF2. Other residues, or fragments that don't reach bare C, can still shut the face, so that is no sign of stability either. Near or below the simulated amounts of O* and SiCl*, DFT's layers rebuild the face or react, so their saturation is unsure, and a real face may go on reacting.", "rev-vdW-DF2": 923.0}, {"member": "Co(iPr-amd)2", "note": "None up to 923 K in rev-vdW-DF2, r²SCAN+rVV10 and RPBE. With shared crowding, 723 K. How much of it would form wasn't calculated. As the precursor lands, a ligand already lets go of much of its hold on the metal, so its binding includes that, and its first barriers aren't those of the whole molecule. Whether a search finds such a form is partly chance, and can make similar precursors' binding differ by over 2 eV. The precursor's carbon has no sink in the model's main runs, so any that stays shuts the face, and limits the growth by assumption. A lack of deposition by the precursor alone, or a window's upper end, is therefore no sign that it's stable. In the other limit, if its carbon can also become graphite with no barrier, which may be too easy, the precursor alone first goes on depositing at 375 °C in rev-vdW-DF2. Only bare C atoms and chains become graphite, so any other fragments can jam the face, and delay that by over 100 K. Each functional takes free Co(iPr-amd)2 at its own lowest spin, with 1 unpaired electron in rev-vdW-DF2, but 3 in r²SCAN+rVV10 and 3 in RPBE. On the face they all began from rev-vdW-DF2's spin, so one that favours another may bind it too weakly, by up to several tenths of an eV.", "optB88-vdW": 923.0}, {"member": "Co(iPr-dad)2", "note": "None up to 923 K in rev-vdW-DF2, r²SCAN+rVV10 and RPBE. The cycles already deposit from 848 K in rev-vdW-DF2 (solid C) and 773 K in optB88-vdW (solid C), and only the favouring of that solid keeps this from counting. How much of it would form wasn't calculated. The precursor's carbon has no sink in the model's main runs, so any that stays shuts the face, and limits the growth by assumption. A lack of deposition by the precursor alone, or a window's upper end, is therefore no sign that it's stable. In the other limit, if its carbon can also become graphite with no barrier, which may be too easy, the precursor alone first goes on depositing at 500 °C in rev-vdW-DF2. Only bare C atoms and chains become graphite, so any other fragments can jam the face, and delay that by over 100 K. Near or below the simulated amounts of SiCl*, DFT's layers rebuild the face or react, so their saturation is unsure, and a real face may go on reacting.", "optB88-vdW": 898.0}, {"member": "Co(tmeda)Cl2", "note": "None up to 923 K in r²SCAN+rVV10 and RPBE. How much of it would form wasn't calculated. Any metal from the precursor by itself grows at this compound face's rates, though it would soon cover the face, so such growth may be false. The precursor's carbon has no sink in the model's main runs, so any that stays shuts the face, and limits the growth by assumption. A lack of deposition by the precursor alone, or a window's upper end, is therefore no sign that it's stable. In the other limit, if its carbon can also become graphite with no barrier, which may be too easy, the precursor alone first goes on depositing at 400 °C in rev-vdW-DF2. Only bare C atoms and chains become graphite, so any other fragments can jam the face, and delay that by over 100 K. Growth counts as self-limited at 600 to 650 °C in optB88-vdW, though it's unlimited at a lower temperature. Only thresholds tell the two apart, so it may still rise in step with the dose. Near or below the simulated amounts of SiCl*, DFT's layers rebuild the face or react, so their saturation is unsure, and a real face may go on reacting."}, {"member": "Co2(CO)8", "note": "None up to 923 K in rev-vdW-DF2, optB88-vdW and RPBE. With shared crowding, 848 K. How much of it would form wasn't calculated. Any metal from the precursor by itself grows at this compound face's rates, though it would soon cover the face, so such growth may be false. The precursor's carbon has no sink in the model's main runs, so any that stays shuts the face, and limits the growth by assumption. A lack of deposition by the precursor alone, or a window's upper end, is therefore no sign that it's stable. In the other limit, if its carbon can also become graphite with no barrier, which may be too easy, the precursor alone first goes on depositing at 225 °C in rev-vdW-DF2. Only bare C atoms and chains become graphite, so any other fragments can jam the face, and delay that by over 100 K. CoCl2 leaves as fast as its vapour pressure in the model allows at 275 to 325 °C in r²SCAN+rVV10. That rate is an upper bound, and the pressure can be several powers of ten off, so any etching, onset or end of growth there is unsure. Only thresholds tell the two apart, so it may still rise in step with the dose. At 250 °C in rev-vdW-DF2; 250 °C in optB88-vdW the cycles don't settle, but swing, and their mean is given. Such swings need the model's uniform layer, and may not be real. Near or below the simulated amounts of SiCl*, DFT's layers rebuild the face or react, so their saturation is unsure, and a real face may go on reacting.", "r²SCAN+rVV10": 548.0}, {"member": "CoCl2", "note": "None up to 923 K in RPBE. With shared crowding, none. The model keeps such atoms on top, for another dose to remove, so a real film may be less pure, or that solid. For this halide the functionals may err downhill. rev-vdW-DF2's enthalpy of 1/2 [CoCl2]2(g) → Co(s) + Cl2(g) at 25 °C is 0.99 eV, 40% under ωB97M-V's 1.66 (which uses the metal's measured sublimation), and optB88-vdW's is near it. So their growth, above all by the precursor alone, may be false or begin too cold. Any metal from the precursor by itself grows at this compound face's rates, though it would soon cover the face, so such growth may be false. In rev-vdW-DF2 CoCl2's dose is over 10,000 times its vapour pressure at 50 to 225 °C, so it would probably just condense there. The model doesn't let it, so any growth there may be false. Growth counts as self-limited at 250 to 300 °C in rev-vdW-DF2, though it's unlimited at a lower temperature. Only thresholds tell the two apart, so it may still rise in step with the dose. In rev-vdW-DF2 at 100 to 400 °C a dose converts or removes nearly all of the main solid in the one layer within reach, so with a deeper reach it might go on. Near or below the simulated amounts of SiCl*, DFT's layers rebuild the face or react, so their saturation is unsure, and a real face may go on reacting.", "rev-vdW-DF2": 398.0, "r²SCAN+rVV10": 473.0}, {"member": "CoCp(CO)2", "note": "None up to 923 K in rev-vdW-DF2, r²SCAN+rVV10 and RPBE. With shared crowding, 923 K. How much of it would form wasn't calculated. As the precursor lands, a ligand already lets go of much of its hold on the metal, so its binding includes that, and its first barriers aren't those of the whole molecule. Whether a search finds such a form is partly chance, and can make similar precursors' binding differ by over 2 eV. The precursor's carbon has no sink in the model's main runs, so any that stays shuts the face, and limits the growth by assumption. A lack of deposition by the precursor alone, or a window's upper end, is therefore no sign that it's stable. In the other limit, if its carbon can also become graphite with no barrier, which may be too easy, the precursor alone first goes on depositing at 450 °C in rev-vdW-DF2. Only bare C atoms and chains become graphite, so any other fragments can jam the face, and delay that by over 100 K. At 350 to 400 °C in rev-vdW-DF2; 400 and 625 °C in optB88-vdW the cycles don't settle, but swing, and their mean is given. Such swings need the model's uniform layer, and may not be real. Near or below the simulated amounts of SiCl*, DFT's layers rebuild the face or react, so their saturation is unsure, and a real face may go on reacting.", "optB88-vdW": 898.0}, {"member": "CoH(PF3)4", "note": "None up to 923 K in rev-vdW-DF2, r²SCAN+rVV10 and RPBE. Any metal from the precursor by itself grows at this compound face's rates, though it would soon cover the face, so such growth may be false. Near or below the simulated amounts of SiCl*, DFT's layers rebuild the face or react, so their saturation is unsure, and a real face may go on reacting.", "optB88-vdW": 823.0}]}, {"quantity": "the lowest temperature at which the precursor by itself goes on depositing its metal, or a carbide, nitride, oxide or phosphide of it, in K", "methods_and_checks": ["Our own mean-field simulations of thermal ALD on one face of the film, every 25 °C from 50 to 650 °C, with rate constants from plane-wave DFT: rev-vdW-DF2's structures and vibrations, and each functional's single points. Doses are 10 Pa of the precursor for 2 s and 100 Pa of each co-reactant for 10 s. optB88-vdW is close kin to rev-vdW-DF2, and RPBE has no dispersion, which can give a molecule a false barrier to landing. The model has only the film's own surface and buries free carbon only where a quantity says so, so it can miss the decomposition that ends a real window. It assumes that by-products never return, so that an uphill cycle can run, that a dose of Si or B limits itself, and that just one layer of a compound film can react in a cycle, and mixes freely. It also assumes that H and a co-reactant's own species don't crowd the precursor's, though in DFT's layers they do. Many windows rest on that, so a note gives rev-vdW-DF2's value with shared crowding where it differs. Each cycle has its own list of steps, whose choice can change a carbon-bearing precursor's growth hundreds of times, and decide whether there is any. A full layer can jam, since a step's products need their whole size in it, which can give a false lack of growth. Growth counts as the film's where it's near its composition, the precursor doesn't go on depositing with its residues, and no one foreign solid stays favoured, with over one atom a nm² of its foreign elements on the face, through all the doses (in unlimited growth, the precursor's) of the last cycle, or of most of the last ones where they swing. One usually is after some dose, so a real film may be impure. Growth doesn't count as self-limited where a longer dose of the precursor, or of a co-reactant with Al or Zn, was found to raise the deposit steeply, to several layers. All four functionals put every checked deposition from a halide, a carbonyl or RuO4 too far uphill, by about half of its enthalpy's mean size, so a lack of growth, or etching, may be false even where they agree. This model missed our pass mark against published processes (70% of each outcome right, and temperatures within 50 K, better than guessing their median and 75% in order). So did an earlier version, whose cases guided its changes. It ran at its own doses, on flat faces, and is fitted to no case, but wasn't built blind to any. Growth counted, self-limited or not, at any temperature that the paper tried, unless one foreign solid stayed favoured. The figures are rev-vdW-DF2's. Its new cases are too few for a pass. Of 6 processes that grew the metal, it grew it in 3, but all of those are just old cases with one more dose. In 6 that grew an oxide or a nitride, it grew no metal, but nothing else either. For 7 precursors, its temperatures of decomposition were a mean 219 K from the published ones (42% of the absolute temperature; +162 K with its sign), or 120 K (23%; +40 K) if their carbon can become graphite, against 85 K for guessing their median. Many of the published ones are only upper bounds, and one is disputed. On the old cases, which are no test of the changes, it grew the metal in 19 of the 24 that did (RPBE in 4, and rev-vdW-DF2 in 2 if every adsorbate crowds every other), and wrongly in 3 of the 11 that didn't. It was off by 78 K (16%; +58 K) in 18 lowest reported temperatures of growth, against 47 K for guessing, and by 267 K (50%; +255 K) in 8 of decomposition, or 126 K (24%; +37 K) with graphite, against 86 K. Temperatures outside 50 to 650 °C count as those ends, and without graphite 9 of the 15 precursors didn't decompose below 650 °C. Most of the processes that grew the metal burn the ligands of Ru, Rh or Ir, and none confirms the model's growth from a chloride, or of a silicide or an aluminide. The model also missed our pass mark on published processes for Co, Cu, Ni, Pt, W and four nitrides, with no silicide or aluminide among them. They were listed beforehand, but the model was then changed after runs on closely related cycles, and a few weren't calculated. In rev-vdW-DF2 it grew the metal in 13 of 15 that did (7 if every adsorbate crowds every other, and 4 in RPBE), though two of those were only a Cu precursor's own decomposition. The count stayed at 13 until more of nitrogen's steps were added, which made it 14, but that came after these results had been seen, so the gain is no test. It grew the metal in just 2 of 12 more that had been set aside as poorer tests. It grew a conducting nitride in 2 of 10 that did, and only from 450 °C. Of 28 that gave an oxide, another nitride or nothing, it wrongly grew the conductor in 11 (4 with that crowding), and nothing in 14. With O₂ or O₃ as the only co-reactant, all 12 processes of Co, Cu, Ni and W really gave oxides, but it gave the metal in 7. It was off by a mean 122 K (23% of the absolute temperature; +89 K with its sign) in 11 lowest reported temperatures of growth, most of all on the nitrides, against 79 K for guessing their median. In 11 temperatures of decomposition, many only bounds and none on Cu or Ni, it was off by 264 K (51%; +264 K), or 135 K (26%; +84 K) with graphite, against 66 K. Those figures count as 650 °C the 2 that didn't grow below that, and the 7 that didn't decompose (1 with graphite)."], "members": [{"member": "Co(CH2CHCH2)(CO)3", "note": "No temperature can be given in rev-vdW-DF2, r²SCAN+rVV10, optB88-vdW and RPBE. With shared crowding, 773 K. The precursor's carbon has no sink in the model's main runs, so any that stays shuts the face, and limits the growth by assumption. A lack of deposition by the precursor alone, or a window's upper end, is therefore no sign that it's stable. In the other limit, if its carbon can also become graphite with no barrier, which may be too easy, the precursor alone first goes on depositing at 475 °C in rev-vdW-DF2. Only bare C atoms and chains become graphite, so any other fragments can jam the face, and delay that by over 100 K."}, {"member": "Co(CO)3(NO)", "note": "No temperature can be given in rev-vdW-DF2, r²SCAN+rVV10, optB88-vdW and RPBE. The precursor's carbon has no sink in the model's main runs, so any that stays shuts the face, and limits the growth by assumption. A lack of deposition by the precursor alone, or a window's upper end, is therefore no sign that it's stable. In the other limit, if its carbon can also become graphite with no barrier, which may be too easy, the precursor alone still stops up to 650 °C in rev-vdW-DF2. Other residues, or fragments that don't reach bare C, can still shut the face, so that is no sign of stability either. Near or below the simulated amounts of N* and O*, DFT's layers rebuild the face or react, so their saturation is unsure, and a real face may go on reacting."}, {"member": "Co(EtCp)2", "note": "No temperature can be given in rev-vdW-DF2, r²SCAN+rVV10 and RPBE. Any metal from the precursor by itself grows at this compound face's rates, though it would soon cover the face, so such growth may be false. The precursor's carbon has no sink in the model's main runs, so any that stays shuts the face, and limits the growth by assumption. A lack of deposition by the precursor alone, or a window's upper end, is therefore no sign that it's stable. In the other limit, if its carbon can also become graphite with no barrier, which may be too easy, the precursor alone first goes on depositing at 400 °C in rev-vdW-DF2. Only bare C atoms and chains become graphite, so any other fragments can jam the face, and delay that by over 100 K."}, {"member": "Co(Me-amd)2", "note": "No temperature can be given in rev-vdW-DF2, r²SCAN+rVV10, optB88-vdW and RPBE. The precursor's carbon has no sink in the model's main runs, so any that stays shuts the face, and limits the growth by assumption. A lack of deposition by the precursor alone, or a window's upper end, is therefore no sign that it's stable. In the other limit, if its carbon can also become graphite with no barrier, which may be too easy, the precursor alone first goes on depositing at 350 °C in rev-vdW-DF2. Only bare C atoms and chains become graphite, so any other fragments can jam the face, and delay that by over 100 K. Each functional takes free Co(Me-amd)2 at its own lowest spin, with 1 unpaired electron in rev-vdW-DF2, but 3 in r²SCAN+rVV10. On the face they all began from rev-vdW-DF2's spin, so one that favours another may bind it too weakly, by up to several tenths of an eV."}, {"member": "Co(acac)2", "note": "No temperature can be given in rev-vdW-DF2, r²SCAN+rVV10, optB88-vdW and RPBE. The precursor's carbon has no sink in the model's main runs, so any that stays shuts the face, and limits the growth by assumption. A lack of deposition by the precursor alone, or a window's upper end, is therefore no sign that it's stable. In the other limit, if its carbon can also become graphite with no barrier, which may be too easy, the precursor alone still stops up to 650 °C in rev-vdW-DF2. Other residues, or fragments that don't reach bare C, can still shut the face, so that is no sign of stability either. Each functional takes free Co(acac)2 at its own lowest spin, with 1 unpaired electron in rev-vdW-DF2, but 3 in r²SCAN+rVV10. On the face they all began from rev-vdW-DF2's spin, so one that favours another may bind it too weakly, by up to several tenths of an eV. Near or below the simulated amounts of O*, DFT's layers rebuild the face or react, so their saturation is unsure, and a real face may go on reacting."}, {"member": "Co(acac)3", "note": "No temperature can be given in rev-vdW-DF2, r²SCAN+rVV10, optB88-vdW and RPBE. The precursor's carbon has no sink in the model's main runs, so any that stays shuts the face, and limits the growth by assumption. A lack of deposition by the precursor alone, or a window's upper end, is therefore no sign that it's stable. In the other limit, if its carbon can also become graphite with no barrier, which may be too easy, the precursor alone still stops up to 650 °C in rev-vdW-DF2. Other residues, or fragments that don't reach bare C, can still shut the face, so that is no sign of stability either. Near or below the simulated amounts of O*, DFT's layers rebuild the face or react, so their saturation is unsure, and a real face may go on reacting."}, {"member": "Co(iPr-amd)2", "note": "No temperature can be given in rev-vdW-DF2, r²SCAN+rVV10, optB88-vdW and RPBE. As the precursor lands, a ligand already lets go of much of its hold on the metal, so its binding includes that, and its first barriers aren't those of the whole molecule. Whether a search finds such a form is partly chance, and can make similar precursors' binding differ by over 2 eV. The precursor's carbon has no sink in the model's main runs, so any that stays shuts the face, and limits the growth by assumption. A lack of deposition by the precursor alone, or a window's upper end, is therefore no sign that it's stable. In the other limit, if its carbon can also become graphite with no barrier, which may be too easy, the precursor alone first goes on depositing at 375 °C in rev-vdW-DF2. Only bare C atoms and chains become graphite, so any other fragments can jam the face, and delay that by over 100 K. Each functional takes free Co(iPr-amd)2 at its own lowest spin, with 1 unpaired electron in rev-vdW-DF2, but 3 in r²SCAN+rVV10 and 3 in RPBE. On the face they all began from rev-vdW-DF2's spin, so one that favours another may bind it too weakly, by up to several tenths of an eV."}, {"member": "Co(iPr-dad)2", "note": "No temperature can be given in rev-vdW-DF2, r²SCAN+rVV10, optB88-vdW and RPBE. The precursor's carbon has no sink in the model's main runs, so any that stays shuts the face, and limits the growth by assumption. A lack of deposition by the precursor alone, or a window's upper end, is therefore no sign that it's stable. In the other limit, if its carbon can also become graphite with no barrier, which may be too easy, the precursor alone first goes on depositing at 500 °C in rev-vdW-DF2. Only bare C atoms and chains become graphite, so any other fragments can jam the face, and delay that by over 100 K."}, {"member": "Co(tmeda)Cl2", "note": "No temperature can be given in r²SCAN+rVV10 and RPBE. Any metal from the precursor by itself grows at this compound face's rates, though it would soon cover the face, so such growth may be false. The precursor's carbon has no sink in the model's main runs, so any that stays shuts the face, and limits the growth by assumption. A lack of deposition by the precursor alone, or a window's upper end, is therefore no sign that it's stable. In the other limit, if its carbon can also become graphite with no barrier, which may be too easy, the precursor alone first goes on depositing at 400 °C in rev-vdW-DF2. Only bare C atoms and chains become graphite, so any other fragments can jam the face, and delay that by over 100 K.", "rev-vdW-DF2": 673.0}, {"member": "Co2(CO)8", "note": "With shared crowding, 473 K. Any metal from the precursor by itself grows at this compound face's rates, though it would soon cover the face, so such growth may be false. The precursor's carbon has no sink in the model's main runs, so any that stays shuts the face, and limits the growth by assumption. A lack of deposition by the precursor alone, or a window's upper end, is therefore no sign that it's stable. In the other limit, if its carbon can also become graphite with no barrier, which may be too easy, the precursor alone first goes on depositing at 225 °C in rev-vdW-DF2. Only bare C atoms and chains become graphite, so any other fragments can jam the face, and delay that by over 100 K.", "r²SCAN+rVV10": 448.0, "optB88-vdW": 448.0}, {"member": "CoCl2", "note": "None up to 923 K in r²SCAN+rVV10 and RPBE. For this halide the functionals may err downhill. rev-vdW-DF2's enthalpy of 1/2 [CoCl2]2(g) → Co(s) + Cl2(g) at 25 °C is 0.99 eV, 40% under ωB97M-V's 1.66 (which uses the metal's measured sublimation), and optB88-vdW's is near it. So their growth, above all by the precursor alone, may be false or begin too cold. Any metal from the precursor by itself grows at this compound face's rates, though it would soon cover the face, so such growth may be false. In rev-vdW-DF2 CoCl2's dose is over 10,000 times its vapour pressure at 50 to 225 °C, so it would probably just condense there. The model doesn't let it, so any growth there may be false.", "rev-vdW-DF2": 523.0, "optB88-vdW": 598.0}, {"member": "CoCp(CO)2", "note": "No temperature can be given in rev-vdW-DF2, r²SCAN+rVV10, optB88-vdW and RPBE. As the precursor lands, a ligand already lets go of much of its hold on the metal, so its binding includes that, and its first barriers aren't those of the whole molecule. Whether a search finds such a form is partly chance, and can make similar precursors' binding differ by over 2 eV. The precursor's carbon has no sink in the model's main runs, so any that stays shuts the face, and limits the growth by assumption. A lack of deposition by the precursor alone, or a window's upper end, is therefore no sign that it's stable. In the other limit, if its carbon can also become graphite with no barrier, which may be too easy, the precursor alone first goes on depositing at 450 °C in rev-vdW-DF2. Only bare C atoms and chains become graphite, so any other fragments can jam the face, and delay that by over 100 K."}, {"member": "CoH(PF3)4", "note": "None up to 923 K in rev-vdW-DF2, r²SCAN+rVV10 and RPBE. Any metal from the precursor by itself grows at this compound face's rates, though it would soon cover the face, so such growth may be false. ", "optB88-vdW": 923.0}]}, {"quantity": "the lowest temperature at which one dose of the precursor by itself leaves a C atom a nm² in broken ligands, in K", "methods_and_checks": ["Our own mean-field simulations of thermal ALD on one face of the film, every 25 °C from 50 to 650 °C, with rate constants from plane-wave DFT: rev-vdW-DF2's structures and vibrations, and each functional's single points. Doses are 10 Pa of the precursor for 2 s and 100 Pa of each co-reactant for 10 s. optB88-vdW is close kin to rev-vdW-DF2, and RPBE has no dispersion, which can give a molecule a false barrier to landing. The model has only the film's own surface and buries free carbon only where a quantity says so, so it can miss the decomposition that ends a real window. It assumes that by-products never return, so that an uphill cycle can run, that a dose of Si or B limits itself, and that just one layer of a compound film can react in a cycle, and mixes freely. It also assumes that H and a co-reactant's own species don't crowd the precursor's, though in DFT's layers they do. Many windows rest on that, so a note gives rev-vdW-DF2's value with shared crowding where it differs. Each cycle has its own list of steps, whose choice can change a carbon-bearing precursor's growth hundreds of times, and decide whether there is any. A full layer can jam, since a step's products need their whole size in it, which can give a false lack of growth. Growth counts as the film's where it's near its composition, the precursor doesn't go on depositing with its residues, and no one foreign solid stays favoured, with over one atom a nm² of its foreign elements on the face, through all the doses (in unlimited growth, the precursor's) of the last cycle, or of most of the last ones where they swing. One usually is after some dose, so a real film may be impure. Growth doesn't count as self-limited where a longer dose of the precursor, or of a co-reactant with Al or Zn, was found to raise the deposit steeply, to several layers. All four functionals put every checked deposition from a halide, a carbonyl or RuO4 too far uphill, by about half of its enthalpy's mean size, so a lack of growth, or etching, may be false even where they agree. This model missed our pass mark against published processes (70% of each outcome right, and temperatures within 50 K, better than guessing their median and 75% in order). So did an earlier version, whose cases guided its changes. It ran at its own doses, on flat faces, and is fitted to no case, but wasn't built blind to any. Growth counted, self-limited or not, at any temperature that the paper tried, unless one foreign solid stayed favoured. The figures are rev-vdW-DF2's. Its new cases are too few for a pass. Of 6 processes that grew the metal, it grew it in 3, but all of those are just old cases with one more dose. In 6 that grew an oxide or a nitride, it grew no metal, but nothing else either. For 7 precursors, its temperatures of decomposition were a mean 219 K from the published ones (42% of the absolute temperature; +162 K with its sign), or 120 K (23%; +40 K) if their carbon can become graphite, against 85 K for guessing their median. Many of the published ones are only upper bounds, and one is disputed. On the old cases, which are no test of the changes, it grew the metal in 19 of the 24 that did (RPBE in 4, and rev-vdW-DF2 in 2 if every adsorbate crowds every other), and wrongly in 3 of the 11 that didn't. It was off by 78 K (16%; +58 K) in 18 lowest reported temperatures of growth, against 47 K for guessing, and by 267 K (50%; +255 K) in 8 of decomposition, or 126 K (24%; +37 K) with graphite, against 86 K. Temperatures outside 50 to 650 °C count as those ends, and without graphite 9 of the 15 precursors didn't decompose below 650 °C. Most of the processes that grew the metal burn the ligands of Ru, Rh or Ir, and none confirms the model's growth from a chloride, or of a silicide or an aluminide. The model also missed our pass mark on published processes for Co, Cu, Ni, Pt, W and four nitrides, with no silicide or aluminide among them. They were listed beforehand, but the model was then changed after runs on closely related cycles, and a few weren't calculated. In rev-vdW-DF2 it grew the metal in 13 of 15 that did (7 if every adsorbate crowds every other, and 4 in RPBE), though two of those were only a Cu precursor's own decomposition. The count stayed at 13 until more of nitrogen's steps were added, which made it 14, but that came after these results had been seen, so the gain is no test. It grew the metal in just 2 of 12 more that had been set aside as poorer tests. It grew a conducting nitride in 2 of 10 that did, and only from 450 °C. Of 28 that gave an oxide, another nitride or nothing, it wrongly grew the conductor in 11 (4 with that crowding), and nothing in 14. With O₂ or O₃ as the only co-reactant, all 12 processes of Co, Cu, Ni and W really gave oxides, but it gave the metal in 7. It was off by a mean 122 K (23% of the absolute temperature; +89 K with its sign) in 11 lowest reported temperatures of growth, most of all on the nitrides, against 79 K for guessing their median. In 11 temperatures of decomposition, many only bounds and none on Cu or Ni, it was off by 264 K (51%; +264 K), or 135 K (26%; +84 K) with graphite, against 66 K. Those figures count as 650 °C the 2 that didn't grow below that, and the 7 that didn't decompose (1 with graphite)."], "members": [{"member": "Co(CH2CHCH2)(CO)3", "note": "None up to 923 K in RPBE. Perhaps lower in rev-vdW-DF2, r²SCAN+rVV10 and optB88-vdW. The precursor's carbon has no sink in the model's main runs, so any that stays shuts the face, and limits the growth by assumption. A lack of deposition by the precursor alone, or a window's upper end, is therefore no sign that it's stable. In the other limit, if its carbon can also become graphite with no barrier, which may be too easy, the precursor alone first goes on depositing at 475 °C in rev-vdW-DF2. Only bare C atoms and chains become graphite, so any other fragments can jam the face, and delay that by over 100 K."}, {"member": "Co(CO)3(NO)", "note": "None up to 923 K in rev-vdW-DF2, r²SCAN+rVV10, optB88-vdW and RPBE. The precursor's carbon has no sink in the model's main runs, so any that stays shuts the face, and limits the growth by assumption. A lack of deposition by the precursor alone, or a window's upper end, is therefore no sign that it's stable. In the other limit, if its carbon can also become graphite with no barrier, which may be too easy, the precursor alone still stops up to 650 °C in rev-vdW-DF2. Other residues, or fragments that don't reach bare C, can still shut the face, so that is no sign of stability either. Near or below the simulated amounts of N* and O*, DFT's layers rebuild the face or react, so their saturation is unsure, and a real face may go on reacting."}, {"member": "Co(EtCp)2", "note": "None up to 923 K in RPBE. Perhaps lower in rev-vdW-DF2, r²SCAN+rVV10 and optB88-vdW. Any metal from the precursor by itself grows at this compound face's rates, though it would soon cover the face, so such growth may be false. The precursor's carbon has no sink in the model's main runs, so any that stays shuts the face, and limits the growth by assumption. A lack of deposition by the precursor alone, or a window's upper end, is therefore no sign that it's stable. In the other limit, if its carbon can also become graphite with no barrier, which may be too easy, the precursor alone first goes on depositing at 400 °C in rev-vdW-DF2. Only bare C atoms and chains become graphite, so any other fragments can jam the face, and delay that by over 100 K."}, {"member": "Co(Me-amd)2", "note": "None up to 923 K in RPBE. Perhaps lower in rev-vdW-DF2, r²SCAN+rVV10 and optB88-vdW. The precursor's carbon has no sink in the model's main runs, so any that stays shuts the face, and limits the growth by assumption. A lack of deposition by the precursor alone, or a window's upper end, is therefore no sign that it's stable. In the other limit, if its carbon can also become graphite with no barrier, which may be too easy, the precursor alone first goes on depositing at 350 °C in rev-vdW-DF2. Only bare C atoms and chains become graphite, so any other fragments can jam the face, and delay that by over 100 K. Each functional takes free Co(Me-amd)2 at its own lowest spin, with 1 unpaired electron in rev-vdW-DF2, but 3 in r²SCAN+rVV10. On the face they all began from rev-vdW-DF2's spin, so one that favours another may bind it too weakly, by up to several tenths of an eV."}, {"member": "Co(acac)2", "note": "None up to 923 K in RPBE. Perhaps lower in rev-vdW-DF2, r²SCAN+rVV10 and optB88-vdW. The precursor's carbon has no sink in the model's main runs, so any that stays shuts the face, and limits the growth by assumption. A lack of deposition by the precursor alone, or a window's upper end, is therefore no sign that it's stable. In the other limit, if its carbon can also become graphite with no barrier, which may be too easy, the precursor alone still stops up to 650 °C in rev-vdW-DF2. Other residues, or fragments that don't reach bare C, can still shut the face, so that is no sign of stability either. Each functional takes free Co(acac)2 at its own lowest spin, with 1 unpaired electron in rev-vdW-DF2, but 3 in r²SCAN+rVV10. On the face they all began from rev-vdW-DF2's spin, so one that favours another may bind it too weakly, by up to several tenths of an eV. Near or below the simulated amounts of O*, DFT's layers rebuild the face or react, so their saturation is unsure, and a real face may go on reacting."}, {"member": "Co(acac)3", "note": "None up to 923 K in RPBE. Perhaps lower in rev-vdW-DF2, r²SCAN+rVV10 and optB88-vdW. The precursor's carbon has no sink in the model's main runs, so any that stays shuts the face, and limits the growth by assumption. A lack of deposition by the precursor alone, or a window's upper end, is therefore no sign that it's stable. In the other limit, if its carbon can also become graphite with no barrier, which may be too easy, the precursor alone still stops up to 650 °C in rev-vdW-DF2. Other residues, or fragments that don't reach bare C, can still shut the face, so that is no sign of stability either. Near or below the simulated amounts of O*, DFT's layers rebuild the face or react, so their saturation is unsure, and a real face may go on reacting."}, {"member": "Co(iPr-amd)2", "note": "None up to 923 K in RPBE. Perhaps lower in rev-vdW-DF2, r²SCAN+rVV10 and optB88-vdW. As the precursor lands, a ligand already lets go of much of its hold on the metal, so its binding includes that, and its first barriers aren't those of the whole molecule. Whether a search finds such a form is partly chance, and can make similar precursors' binding differ by over 2 eV. The precursor's carbon has no sink in the model's main runs, so any that stays shuts the face, and limits the growth by assumption. A lack of deposition by the precursor alone, or a window's upper end, is therefore no sign that it's stable. In the other limit, if its carbon can also become graphite with no barrier, which may be too easy, the precursor alone first goes on depositing at 375 °C in rev-vdW-DF2. Only bare C atoms and chains become graphite, so any other fragments can jam the face, and delay that by over 100 K. Each functional takes free Co(iPr-amd)2 at its own lowest spin, with 1 unpaired electron in rev-vdW-DF2, but 3 in r²SCAN+rVV10 and 3 in RPBE. On the face they all began from rev-vdW-DF2's spin, so one that favours another may bind it too weakly, by up to several tenths of an eV."}, {"member": "Co(iPr-dad)2", "note": "None up to 923 K in RPBE. Perhaps lower in rev-vdW-DF2, r²SCAN+rVV10 and optB88-vdW. The precursor's carbon has no sink in the model's main runs, so any that stays shuts the face, and limits the growth by assumption. A lack of deposition by the precursor alone, or a window's upper end, is therefore no sign that it's stable. In the other limit, if its carbon can also become graphite with no barrier, which may be too easy, the precursor alone first goes on depositing at 500 °C in rev-vdW-DF2. Only bare C atoms and chains become graphite, so any other fragments can jam the face, and delay that by over 100 K."}, {"member": "Co(tmeda)Cl2", "note": "None up to 923 K in RPBE. Perhaps lower in rev-vdW-DF2 and r²SCAN+rVV10. Any metal from the precursor by itself grows at this compound face's rates, though it would soon cover the face, so such growth may be false. The precursor's carbon has no sink in the model's main runs, so any that stays shuts the face, and limits the growth by assumption. A lack of deposition by the precursor alone, or a window's upper end, is therefore no sign that it's stable. In the other limit, if its carbon can also become graphite with no barrier, which may be too easy, the precursor alone first goes on depositing at 400 °C in rev-vdW-DF2. Only bare C atoms and chains become graphite, so any other fragments can jam the face, and delay that by over 100 K."}, {"member": "Co2(CO)8", "note": "None up to 923 K in rev-vdW-DF2, r²SCAN+rVV10, optB88-vdW and RPBE. Any metal from the precursor by itself grows at this compound face's rates, though it would soon cover the face, so such growth may be false. The precursor's carbon has no sink in the model's main runs, so any that stays shuts the face, and limits the growth by assumption. A lack of deposition by the precursor alone, or a window's upper end, is therefore no sign that it's stable. In the other limit, if its carbon can also become graphite with no barrier, which may be too easy, the precursor alone first goes on depositing at 225 °C in rev-vdW-DF2. Only bare C atoms and chains become graphite, so any other fragments can jam the face, and delay that by over 100 K."}, {"member": "CoCp(CO)2", "note": "Perhaps lower in rev-vdW-DF2, r²SCAN+rVV10, optB88-vdW and RPBE. As the precursor lands, a ligand already lets go of much of its hold on the metal, so its binding includes that, and its first barriers aren't those of the whole molecule. Whether a search finds such a form is partly chance, and can make similar precursors' binding differ by over 2 eV. The precursor's carbon has no sink in the model's main runs, so any that stays shuts the face, and limits the growth by assumption. A lack of deposition by the precursor alone, or a window's upper end, is therefore no sign that it's stable. In the other limit, if its carbon can also become graphite with no barrier, which may be too easy, the precursor alone first goes on depositing at 450 °C in rev-vdW-DF2. Only bare C atoms and chains become graphite, so any other fragments can jam the face, and delay that by over 100 K."}]}, {"quantity": "the lowest temperature at which the precursor by itself goes on depositing if its carbon can also become graphite with no barrier, in K", "methods_and_checks": ["Our own mean-field simulations of thermal ALD on one face of the film, every 25 °C from 50 to 650 °C, with rate constants from plane-wave DFT: rev-vdW-DF2's structures and vibrations, and each functional's single points. Doses are 10 Pa of the precursor for 2 s and 100 Pa of each co-reactant for 10 s. optB88-vdW is close kin to rev-vdW-DF2, and RPBE has no dispersion, which can give a molecule a false barrier to landing. The model has only the film's own surface and buries free carbon only where a quantity says so, so it can miss the decomposition that ends a real window. It assumes that by-products never return, so that an uphill cycle can run, that a dose of Si or B limits itself, and that just one layer of a compound film can react in a cycle, and mixes freely. It also assumes that H and a co-reactant's own species don't crowd the precursor's, though in DFT's layers they do. Many windows rest on that, so a note gives rev-vdW-DF2's value with shared crowding where it differs. Each cycle has its own list of steps, whose choice can change a carbon-bearing precursor's growth hundreds of times, and decide whether there is any. A full layer can jam, since a step's products need their whole size in it, which can give a false lack of growth. Growth counts as the film's where it's near its composition, the precursor doesn't go on depositing with its residues, and no one foreign solid stays favoured, with over one atom a nm² of its foreign elements on the face, through all the doses (in unlimited growth, the precursor's) of the last cycle, or of most of the last ones where they swing. One usually is after some dose, so a real film may be impure. Growth doesn't count as self-limited where a longer dose of the precursor, or of a co-reactant with Al or Zn, was found to raise the deposit steeply, to several layers. All four functionals put every checked deposition from a halide, a carbonyl or RuO4 too far uphill, by about half of its enthalpy's mean size, so a lack of growth, or etching, may be false even where they agree. This model missed our pass mark against published processes (70% of each outcome right, and temperatures within 50 K, better than guessing their median and 75% in order). So did an earlier version, whose cases guided its changes. It ran at its own doses, on flat faces, and is fitted to no case, but wasn't built blind to any. Growth counted, self-limited or not, at any temperature that the paper tried, unless one foreign solid stayed favoured. The figures are rev-vdW-DF2's. Its new cases are too few for a pass. Of 6 processes that grew the metal, it grew it in 3, but all of those are just old cases with one more dose. In 6 that grew an oxide or a nitride, it grew no metal, but nothing else either. For 7 precursors, its temperatures of decomposition were a mean 219 K from the published ones (42% of the absolute temperature; +162 K with its sign), or 120 K (23%; +40 K) if their carbon can become graphite, against 85 K for guessing their median. Many of the published ones are only upper bounds, and one is disputed. On the old cases, which are no test of the changes, it grew the metal in 19 of the 24 that did (RPBE in 4, and rev-vdW-DF2 in 2 if every adsorbate crowds every other), and wrongly in 3 of the 11 that didn't. It was off by 78 K (16%; +58 K) in 18 lowest reported temperatures of growth, against 47 K for guessing, and by 267 K (50%; +255 K) in 8 of decomposition, or 126 K (24%; +37 K) with graphite, against 86 K. Temperatures outside 50 to 650 °C count as those ends, and without graphite 9 of the 15 precursors didn't decompose below 650 °C. Most of the processes that grew the metal burn the ligands of Ru, Rh or Ir, and none confirms the model's growth from a chloride, or of a silicide or an aluminide. The model also missed our pass mark on published processes for Co, Cu, Ni, Pt, W and four nitrides, with no silicide or aluminide among them. They were listed beforehand, but the model was then changed after runs on closely related cycles, and a few weren't calculated. In rev-vdW-DF2 it grew the metal in 13 of 15 that did (7 if every adsorbate crowds every other, and 4 in RPBE), though two of those were only a Cu precursor's own decomposition. The count stayed at 13 until more of nitrogen's steps were added, which made it 14, but that came after these results had been seen, so the gain is no test. It grew the metal in just 2 of 12 more that had been set aside as poorer tests. It grew a conducting nitride in 2 of 10 that did, and only from 450 °C. Of 28 that gave an oxide, another nitride or nothing, it wrongly grew the conductor in 11 (4 with that crowding), and nothing in 14. With O₂ or O₃ as the only co-reactant, all 12 processes of Co, Cu, Ni and W really gave oxides, but it gave the metal in 7. It was off by a mean 122 K (23% of the absolute temperature; +89 K with its sign) in 11 lowest reported temperatures of growth, most of all on the nitrides, against 79 K for guessing their median. In 11 temperatures of decomposition, many only bounds and none on Cu or Ni, it was off by 264 K (51%; +264 K), or 135 K (26%; +84 K) with graphite, against 66 K. Those figures count as 650 °C the 2 that didn't grow below that, and the 7 that didn't decompose (1 with graphite)."], "members": [{"member": "Co(CH2CHCH2)(CO)3", "note": "No temperature can be given in RPBE. With shared crowding, none. The precursor's carbon has no sink in the model's main runs, so any that stays shuts the face, and limits the growth by assumption. A lack of deposition by the precursor alone, or a window's upper end, is therefore no sign that it's stable. In the other limit, if its carbon can also become graphite with no barrier, which may be too easy, the precursor alone first goes on depositing at 475 °C in rev-vdW-DF2. Only bare C atoms and chains become graphite, so any other fragments can jam the face, and delay that by over 100 K.", "rev-vdW-DF2": 748.0, "optB88-vdW": 723.0}, {"member": "Co(CO)3(NO)", "note": "No temperature can be given in rev-vdW-DF2, r²SCAN+rVV10, optB88-vdW and RPBE. The precursor's carbon has no sink in the model's main runs, so any that stays shuts the face, and limits the growth by assumption. A lack of deposition by the precursor alone, or a window's upper end, is therefore no sign that it's stable. In the other limit, if its carbon can also become graphite with no barrier, which may be too easy, the precursor alone still stops up to 650 °C in rev-vdW-DF2. Other residues, or fragments that don't reach bare C, can still shut the face, so that is no sign of stability either. Near or below the simulated amounts of N* and O*, DFT's layers rebuild the face or react, so their saturation is unsure, and a real face may go on reacting."}, {"member": "Co(EtCp)2", "note": "No temperature can be given in RPBE. With shared crowding, none. Any metal from the precursor by itself grows at this compound face's rates, though it would soon cover the face, so such growth may be false. The precursor's carbon has no sink in the model's main runs, so any that stays shuts the face, and limits the growth by assumption. A lack of deposition by the precursor alone, or a window's upper end, is therefore no sign that it's stable. In the other limit, if its carbon can also become graphite with no barrier, which may be too easy, the precursor alone first goes on depositing at 400 °C in rev-vdW-DF2. Only bare C atoms and chains become graphite, so any other fragments can jam the face, and delay that by over 100 K.", "rev-vdW-DF2": 673.0, "optB88-vdW": 698.0}, {"member": "Co(Me-amd)2", "note": "No temperature can be given in RPBE. With shared crowding, none. The precursor's carbon has no sink in the model's main runs, so any that stays shuts the face, and limits the growth by assumption. A lack of deposition by the precursor alone, or a window's upper end, is therefore no sign that it's stable. In the other limit, if its carbon can also become graphite with no barrier, which may be too easy, the precursor alone first goes on depositing at 350 °C in rev-vdW-DF2. Only bare C atoms and chains become graphite, so any other fragments can jam the face, and delay that by over 100 K. Each functional takes free Co(Me-amd)2 at its own lowest spin, with 1 unpaired electron in rev-vdW-DF2, but 3 in r²SCAN+rVV10. On the face they all began from rev-vdW-DF2's spin, so one that favours another may bind it too weakly, by up to several tenths of an eV.", "rev-vdW-DF2": 623.0, "r²SCAN+rVV10": 698.0, "optB88-vdW": 598.0}, {"member": "Co(acac)2", "note": "No temperature can be given in rev-vdW-DF2, r²SCAN+rVV10, optB88-vdW and RPBE. The precursor's carbon has no sink in the model's main runs, so any that stays shuts the face, and limits the growth by assumption. A lack of deposition by the precursor alone, or a window's upper end, is therefore no sign that it's stable. In the other limit, if its carbon can also become graphite with no barrier, which may be too easy, the precursor alone still stops up to 650 °C in rev-vdW-DF2. Other residues, or fragments that don't reach bare C, can still shut the face, so that is no sign of stability either. Each functional takes free Co(acac)2 at its own lowest spin, with 1 unpaired electron in rev-vdW-DF2, but 3 in r²SCAN+rVV10. On the face they all began from rev-vdW-DF2's spin, so one that favours another may bind it too weakly, by up to several tenths of an eV. Near or below the simulated amounts of O*, DFT's layers rebuild the face or react, so their saturation is unsure, and a real face may go on reacting."}, {"member": "Co(acac)3", "note": "No temperature can be given in rev-vdW-DF2, r²SCAN+rVV10, optB88-vdW and RPBE. The precursor's carbon has no sink in the model's main runs, so any that stays shuts the face, and limits the growth by assumption. A lack of deposition by the precursor alone, or a window's upper end, is therefore no sign that it's stable. In the other limit, if its carbon can also become graphite with no barrier, which may be too easy, the precursor alone still stops up to 650 °C in rev-vdW-DF2. Other residues, or fragments that don't reach bare C, can still shut the face, so that is no sign of stability either. Near or below the simulated amounts of O*, DFT's layers rebuild the face or react, so their saturation is unsure, and a real face may go on reacting."}, {"member": "Co(iPr-amd)2", "note": "No temperature can be given in RPBE. With shared crowding, none. As the precursor lands, a ligand already lets go of much of its hold on the metal, so its binding includes that, and its first barriers aren't those of the whole molecule. Whether a search finds such a form is partly chance, and can make similar precursors' binding differ by over 2 eV. The precursor's carbon has no sink in the model's main runs, so any that stays shuts the face, and limits the growth by assumption. A lack of deposition by the precursor alone, or a window's upper end, is therefore no sign that it's stable. In the other limit, if its carbon can also become graphite with no barrier, which may be too easy, the precursor alone first goes on depositing at 375 °C in rev-vdW-DF2. Only bare C atoms and chains become graphite, so any other fragments can jam the face, and delay that by over 100 K. Each functional takes free Co(iPr-amd)2 at its own lowest spin, with 1 unpaired electron in rev-vdW-DF2, but 3 in r²SCAN+rVV10 and 3 in RPBE. On the face they all began from rev-vdW-DF2's spin, so one that favours another may bind it too weakly, by up to several tenths of an eV.", "r²SCAN+rVV10": 698.0, "optB88-vdW": 623.0}, {"member": "Co(iPr-dad)2", "note": "No temperature can be given in RPBE. With shared crowding, none. The precursor's carbon has no sink in the model's main runs, so any that stays shuts the face, and limits the growth by assumption. A lack of deposition by the precursor alone, or a window's upper end, is therefore no sign that it's stable. In the other limit, if its carbon can also become graphite with no barrier, which may be too easy, the precursor alone first goes on depositing at 500 °C in rev-vdW-DF2. Only bare C atoms and chains become graphite, so any other fragments can jam the face, and delay that by over 100 K.", "rev-vdW-DF2": 773.0, "r²SCAN+rVV10": 848.0, "optB88-vdW": 773.0}, {"member": "Co(tmeda)Cl2", "note": "No temperature can be given in RPBE. With shared crowding, none. Any metal from the precursor by itself grows at this compound face's rates, though it would soon cover the face, so such growth may be false. The precursor's carbon has no sink in the model's main runs, so any that stays shuts the face, and limits the growth by assumption. A lack of deposition by the precursor alone, or a window's upper end, is therefore no sign that it's stable. In the other limit, if its carbon can also become graphite with no barrier, which may be too easy, the precursor alone first goes on depositing at 400 °C in rev-vdW-DF2. Only bare C atoms and chains become graphite, so any other fragments can jam the face, and delay that by over 100 K.", "rev-vdW-DF2": 673.0, "r²SCAN+rVV10": 773.0}, {"member": "Co2(CO)8", "note": "With shared crowding, 473 K. Any metal from the precursor by itself grows at this compound face's rates, though it would soon cover the face, so such growth may be false. The precursor's carbon has no sink in the model's main runs, so any that stays shuts the face, and limits the growth by assumption. A lack of deposition by the precursor alone, or a window's upper end, is therefore no sign that it's stable. In the other limit, if its carbon can also become graphite with no barrier, which may be too easy, the precursor alone first goes on depositing at 225 °C in rev-vdW-DF2. Only bare C atoms and chains become graphite, so any other fragments can jam the face, and delay that by over 100 K.", "r²SCAN+rVV10": 448.0, "optB88-vdW": 448.0}, {"member": "CoCp(CO)2", "note": "With shared crowding, 748 K. As the precursor lands, a ligand already lets go of much of its hold on the metal, so its binding includes that, and its first barriers aren't those of the whole molecule. Whether a search finds such a form is partly chance, and can make similar precursors' binding differ by over 2 eV. The precursor's carbon has no sink in the model's main runs, so any that stays shuts the face, and limits the growth by assumption. A lack of deposition by the precursor alone, or a window's upper end, is therefore no sign that it's stable. In the other limit, if its carbon can also become graphite with no barrier, which may be too easy, the precursor alone first goes on depositing at 450 °C in rev-vdW-DF2. Only bare C atoms and chains become graphite, so any other fragments can jam the face, and delay that by over 100 K.", "rev-vdW-DF2": 723.0, "r²SCAN+rVV10": 748.0, "optB88-vdW": 748.0, "RPBE": 898.0}]}, {"quantity": "the width of the film's window of self-limited growth up to 400 °C, in K (25 for each temperature in it)", "methods_and_checks": ["Our own mean-field simulations of thermal ALD on one face of the film, every 25 °C from 50 to 650 °C, with rate constants from plane-wave DFT: rev-vdW-DF2's structures and vibrations, and each functional's single points. Doses are 10 Pa of the precursor for 2 s and 100 Pa of each co-reactant for 10 s. optB88-vdW is close kin to rev-vdW-DF2, and RPBE has no dispersion, which can give a molecule a false barrier to landing. The model has only the film's own surface and buries free carbon only where a quantity says so, so it can miss the decomposition that ends a real window. It assumes that by-products never return, so that an uphill cycle can run, that a dose of Si or B limits itself, and that just one layer of a compound film can react in a cycle, and mixes freely. It also assumes that H and a co-reactant's own species don't crowd the precursor's, though in DFT's layers they do. Many windows rest on that, so a note gives rev-vdW-DF2's value with shared crowding where it differs. Each cycle has its own list of steps, whose choice can change a carbon-bearing precursor's growth hundreds of times, and decide whether there is any. A full layer can jam, since a step's products need their whole size in it, which can give a false lack of growth. Growth counts as the film's where it's near its composition, the precursor doesn't go on depositing with its residues, and no one foreign solid stays favoured, with over one atom a nm² of its foreign elements on the face, through all the doses (in unlimited growth, the precursor's) of the last cycle, or of most of the last ones where they swing. One usually is after some dose, so a real film may be impure. Growth doesn't count as self-limited where a longer dose of the precursor, or of a co-reactant with Al or Zn, was found to raise the deposit steeply, to several layers. All four functionals put every checked deposition from a halide, a carbonyl or RuO4 too far uphill, by about half of its enthalpy's mean size, so a lack of growth, or etching, may be false even where they agree. This model missed our pass mark against published processes (70% of each outcome right, and temperatures within 50 K, better than guessing their median and 75% in order). So did an earlier version, whose cases guided its changes. It ran at its own doses, on flat faces, and is fitted to no case, but wasn't built blind to any. Growth counted, self-limited or not, at any temperature that the paper tried, unless one foreign solid stayed favoured. The figures are rev-vdW-DF2's. Its new cases are too few for a pass. Of 6 processes that grew the metal, it grew it in 3, but all of those are just old cases with one more dose. In 6 that grew an oxide or a nitride, it grew no metal, but nothing else either. For 7 precursors, its temperatures of decomposition were a mean 219 K from the published ones (42% of the absolute temperature; +162 K with its sign), or 120 K (23%; +40 K) if their carbon can become graphite, against 85 K for guessing their median. Many of the published ones are only upper bounds, and one is disputed. On the old cases, which are no test of the changes, it grew the metal in 19 of the 24 that did (RPBE in 4, and rev-vdW-DF2 in 2 if every adsorbate crowds every other), and wrongly in 3 of the 11 that didn't. It was off by 78 K (16%; +58 K) in 18 lowest reported temperatures of growth, against 47 K for guessing, and by 267 K (50%; +255 K) in 8 of decomposition, or 126 K (24%; +37 K) with graphite, against 86 K. Temperatures outside 50 to 650 °C count as those ends, and without graphite 9 of the 15 precursors didn't decompose below 650 °C. Most of the processes that grew the metal burn the ligands of Ru, Rh or Ir, and none confirms the model's growth from a chloride, or of a silicide or an aluminide. The model also missed our pass mark on published processes for Co, Cu, Ni, Pt, W and four nitrides, with no silicide or aluminide among them. They were listed beforehand, but the model was then changed after runs on closely related cycles, and a few weren't calculated. In rev-vdW-DF2 it grew the metal in 13 of 15 that did (7 if every adsorbate crowds every other, and 4 in RPBE), though two of those were only a Cu precursor's own decomposition. The count stayed at 13 until more of nitrogen's steps were added, which made it 14, but that came after these results had been seen, so the gain is no test. It grew the metal in just 2 of 12 more that had been set aside as poorer tests. It grew a conducting nitride in 2 of 10 that did, and only from 450 °C. Of 28 that gave an oxide, another nitride or nothing, it wrongly grew the conductor in 11 (4 with that crowding), and nothing in 14. With O₂ or O₃ as the only co-reactant, all 12 processes of Co, Cu, Ni and W really gave oxides, but it gave the metal in 7. It was off by a mean 122 K (23% of the absolute temperature; +89 K with its sign) in 11 lowest reported temperatures of growth, most of all on the nitrides, against 79 K for guessing their median. In 11 temperatures of decomposition, many only bounds and none on Cu or Ni, it was off by 264 K (51%; +264 K), or 135 K (26%; +84 K) with graphite, against 66 K. Those figures count as 650 °C the 2 that didn't grow below that, and the 7 that didn't decompose (1 with graphite)."], "members": [{"member": "Co(CH2CHCH2)(CO)3", "note": "The precursor's carbon has no sink in the model's main runs, so any that stays shuts the face, and limits the growth by assumption. A lack of deposition by the precursor alone, or a window's upper end, is therefore no sign that it's stable. In the other limit, if its carbon can also become graphite with no barrier, which may be too easy, the precursor alone first goes on depositing at 475 °C in rev-vdW-DF2. Only bare C atoms and chains become graphite, so any other fragments can jam the face, and delay that by over 100 K. At 50 °C in rev-vdW-DF2 the cycles don't settle, but swing, and their mean is given. Such swings need the model's uniform layer, and may not be real. Near or below the simulated amounts of SiCl*, DFT's layers rebuild the face or react, so their saturation is unsure, and a real face may go on reacting.", "rev-vdW-DF2": 0.0, "r²SCAN+rVV10": 0.0, "optB88-vdW": 0.0, "RPBE": 0.0}, {"member": "Co(CO)3(NO)", "note": "The precursor's carbon has no sink in the model's main runs, so any that stays shuts the face, and limits the growth by assumption. A lack of deposition by the precursor alone, or a window's upper end, is therefore no sign that it's stable. In the other limit, if its carbon can also become graphite with no barrier, which may be too easy, the precursor alone still stops up to 650 °C in rev-vdW-DF2. Other residues, or fragments that don't reach bare C, can still shut the face, so that is no sign of stability either. Near or below the simulated amounts of N*, O* and SiCl*, DFT's layers rebuild the face or react, so their saturation is unsure, and a real face may go on reacting.", "rev-vdW-DF2": 0.0, "r²SCAN+rVV10": 0.0, "optB88-vdW": 0.0, "RPBE": 0.0}, {"member": "Co(EtCp)2", "note": "Any metal from the precursor by itself grows at this compound face's rates, though it would soon cover the face, so such growth may be false. The precursor's carbon has no sink in the model's main runs, so any that stays shuts the face, and limits the growth by assumption. A lack of deposition by the precursor alone, or a window's upper end, is therefore no sign that it's stable. In the other limit, if its carbon can also become graphite with no barrier, which may be too easy, the precursor alone first goes on depositing at 400 °C in rev-vdW-DF2. Only bare C atoms and chains become graphite, so any other fragments can jam the face, and delay that by over 100 K. Near or below the simulated amounts of SiCl*, DFT's layers rebuild the face or react, so their saturation is unsure, and a real face may go on reacting.", "rev-vdW-DF2": 0.0, "r²SCAN+rVV10": 0.0, "optB88-vdW": 0.0, "RPBE": 0.0}, {"member": "Co(Me-amd)2", "note": "With shared crowding, 150 K. The precursor's carbon has no sink in the model's main runs, so any that stays shuts the face, and limits the growth by assumption. A lack of deposition by the precursor alone, or a window's upper end, is therefore no sign that it's stable. In the other limit, if its carbon can also become graphite with no barrier, which may be too easy, the precursor alone first goes on depositing at 350 °C in rev-vdW-DF2. Only bare C atoms and chains become graphite, so any other fragments can jam the face, and delay that by over 100 K. Each functional takes free Co(Me-amd)2 at its own lowest spin, with 1 unpaired electron in rev-vdW-DF2, but 3 in r²SCAN+rVV10. On the face they all began from rev-vdW-DF2's spin, so one that favours another may bind it too weakly, by up to several tenths of an eV. Near or below the simulated amounts of SiCl*, DFT's layers rebuild the face or react, so their saturation is unsure, and a real face may go on reacting.", "rev-vdW-DF2": 0.0, "r²SCAN+rVV10": 0.0, "optB88-vdW": 0.0, "RPBE": 0.0}, {"member": "Co(acac)2", "note": "The precursor's carbon has no sink in the model's main runs, so any that stays shuts the face, and limits the growth by assumption. A lack of deposition by the precursor alone, or a window's upper end, is therefore no sign that it's stable. In the other limit, if its carbon can also become graphite with no barrier, which may be too easy, the precursor alone still stops up to 650 °C in rev-vdW-DF2. Other residues, or fragments that don't reach bare C, can still shut the face, so that is no sign of stability either. Each functional takes free Co(acac)2 at its own lowest spin, with 1 unpaired electron in rev-vdW-DF2, but 3 in r²SCAN+rVV10. On the face they all began from rev-vdW-DF2's spin, so one that favours another may bind it too weakly, by up to several tenths of an eV. Near or below the simulated amounts of O* and SiCl*, DFT's layers rebuild the face or react, so their saturation is unsure, and a real face may go on reacting.", "rev-vdW-DF2": 0.0, "r²SCAN+rVV10": 0.0, "optB88-vdW": 0.0, "RPBE": 0.0}, {"member": "Co(acac)3", "note": "The precursor's carbon has no sink in the model's main runs, so any that stays shuts the face, and limits the growth by assumption. A lack of deposition by the precursor alone, or a window's upper end, is therefore no sign that it's stable. In the other limit, if its carbon can also become graphite with no barrier, which may be too easy, the precursor alone still stops up to 650 °C in rev-vdW-DF2. Other residues, or fragments that don't reach bare C, can still shut the face, so that is no sign of stability either. Near or below the simulated amounts of O* and SiCl*, DFT's layers rebuild the face or react, so their saturation is unsure, and a real face may go on reacting.", "rev-vdW-DF2": 0.0, "r²SCAN+rVV10": 0.0, "optB88-vdW": 0.0, "RPBE": 0.0}, {"member": "Co(iPr-amd)2", "note": "As the precursor lands, a ligand already lets go of much of its hold on the metal, so its binding includes that, and its first barriers aren't those of the whole molecule. Whether a search finds such a form is partly chance, and can make similar precursors' binding differ by over 2 eV. The precursor's carbon has no sink in the model's main runs, so any that stays shuts the face, and limits the growth by assumption. A lack of deposition by the precursor alone, or a window's upper end, is therefore no sign that it's stable. In the other limit, if its carbon can also become graphite with no barrier, which may be too easy, the precursor alone first goes on depositing at 375 °C in rev-vdW-DF2. Only bare C atoms and chains become graphite, so any other fragments can jam the face, and delay that by over 100 K. Each functional takes free Co(iPr-amd)2 at its own lowest spin, with 1 unpaired electron in rev-vdW-DF2, but 3 in r²SCAN+rVV10 and 3 in RPBE. On the face they all began from rev-vdW-DF2's spin, so one that favours another may bind it too weakly, by up to several tenths of an eV.", "rev-vdW-DF2": 0.0, "r²SCAN+rVV10": 0.0, "optB88-vdW": 0.0, "RPBE": 0.0}, {"member": "Co(iPr-dad)2", "note": "The precursor's carbon has no sink in the model's main runs, so any that stays shuts the face, and limits the growth by assumption. A lack of deposition by the precursor alone, or a window's upper end, is therefore no sign that it's stable. In the other limit, if its carbon can also become graphite with no barrier, which may be too easy, the precursor alone first goes on depositing at 500 °C in rev-vdW-DF2. Only bare C atoms and chains become graphite, so any other fragments can jam the face, and delay that by over 100 K. Near or below the simulated amounts of SiCl*, DFT's layers rebuild the face or react, so their saturation is unsure, and a real face may go on reacting.", "rev-vdW-DF2": 0.0, "r²SCAN+rVV10": 0.0, "optB88-vdW": 0.0, "RPBE": 0.0}, {"member": "Co(tmeda)Cl2", "note": "With shared crowding, 50 K. Any metal from the precursor by itself grows at this compound face's rates, though it would soon cover the face, so such growth may be false. The precursor's carbon has no sink in the model's main runs, so any that stays shuts the face, and limits the growth by assumption. A lack of deposition by the precursor alone, or a window's upper end, is therefore no sign that it's stable. In the other limit, if its carbon can also become graphite with no barrier, which may be too easy, the precursor alone first goes on depositing at 400 °C in rev-vdW-DF2. Only bare C atoms and chains become graphite, so any other fragments can jam the face, and delay that by over 100 K. Growth counts as self-limited at 600 to 650 °C in optB88-vdW, though it's unlimited at a lower temperature. Only thresholds tell the two apart, so it may still rise in step with the dose. Near or below the simulated amounts of SiCl*, DFT's layers rebuild the face or react, so their saturation is unsure, and a real face may go on reacting.", "r²SCAN+rVV10": 0.0, "RPBE": 0.0}, {"member": "Co2(CO)8", "note": "Any metal from the precursor by itself grows at this compound face's rates, though it would soon cover the face, so such growth may be false. The precursor's carbon has no sink in the model's main runs, so any that stays shuts the face, and limits the growth by assumption. A lack of deposition by the precursor alone, or a window's upper end, is therefore no sign that it's stable. In the other limit, if its carbon can also become graphite with no barrier, which may be too easy, the precursor alone first goes on depositing at 225 °C in rev-vdW-DF2. Only bare C atoms and chains become graphite, so any other fragments can jam the face, and delay that by over 100 K. CoCl2 leaves as fast as its vapour pressure in the model allows at 275 to 325 °C in r²SCAN+rVV10. That rate is an upper bound, and the pressure can be several powers of ten off, so any etching, onset or end of growth there is unsure. Only thresholds tell the two apart, so it may still rise in step with the dose. At 250 °C in rev-vdW-DF2; 250 °C in optB88-vdW the cycles don't settle, but swing, and their mean is given. Such swings need the model's uniform layer, and may not be real. Near or below the simulated amounts of SiCl*, DFT's layers rebuild the face or react, so their saturation is unsure, and a real face may go on reacting.", "rev-vdW-DF2": 0.0, "optB88-vdW": 0.0, "RPBE": 0.0}, {"member": "CoCl2", "note": "With shared crowding, 0 K. The model keeps such atoms on top, for another dose to remove, so a real film may be less pure, or that solid. For this halide the functionals may err downhill. rev-vdW-DF2's enthalpy of 1/2 [CoCl2]2(g) → Co(s) + Cl2(g) at 25 °C is 0.99 eV, 40% under ωB97M-V's 1.66 (which uses the metal's measured sublimation), and optB88-vdW's is near it. So their growth, above all by the precursor alone, may be false or begin too cold. Any metal from the precursor by itself grows at this compound face's rates, though it would soon cover the face, so such growth may be false. In rev-vdW-DF2 CoCl2's dose is over 10,000 times its vapour pressure at 50 to 225 °C, so it would probably just condense there. The model doesn't let it, so any growth there may be false. Growth counts as self-limited at 250 to 300 °C in rev-vdW-DF2, though it's unlimited at a lower temperature. Only thresholds tell the two apart, so it may still rise in step with the dose. In rev-vdW-DF2 at 100 to 400 °C a dose converts or removes nearly all of the main solid in the one layer within reach, so with a deeper reach it might go on. Near or below the simulated amounts of SiCl*, DFT's layers rebuild the face or react, so their saturation is unsure, and a real face may go on reacting.", "r²SCAN+rVV10": 125.0, "optB88-vdW": 100.0, "RPBE": 0.0}, {"member": "CoCp(CO)2", "note": "As the precursor lands, a ligand already lets go of much of its hold on the metal, so its binding includes that, and its first barriers aren't those of the whole molecule. Whether a search finds such a form is partly chance, and can make similar precursors' binding differ by over 2 eV. The precursor's carbon has no sink in the model's main runs, so any that stays shuts the face, and limits the growth by assumption. A lack of deposition by the precursor alone, or a window's upper end, is therefore no sign that it's stable. In the other limit, if its carbon can also become graphite with no barrier, which may be too easy, the precursor alone first goes on depositing at 450 °C in rev-vdW-DF2. Only bare C atoms and chains become graphite, so any other fragments can jam the face, and delay that by over 100 K. At 350 to 400 °C in rev-vdW-DF2; 400 and 625 °C in optB88-vdW the cycles don't settle, but swing, and their mean is given. Such swings need the model's uniform layer, and may not be real. Near or below the simulated amounts of SiCl*, DFT's layers rebuild the face or react, so their saturation is unsure, and a real face may go on reacting.", "rev-vdW-DF2": 0.0, "r²SCAN+rVV10": 0.0, "optB88-vdW": 0.0, "RPBE": 0.0}, {"member": "CoH(PF3)4", "note": "Any metal from the precursor by itself grows at this compound face's rates, though it would soon cover the face, so such growth may be false. Near or below the simulated amounts of SiCl*, DFT's layers rebuild the face or react, so their saturation is unsure, and a real face may go on reacting.", "rev-vdW-DF2": 0.0, "r²SCAN+rVV10": 0.0, "optB88-vdW": 0.0, "RPBE": 0.0}]}]}